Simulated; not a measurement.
{"subject": "a clean grain boundary", "material": "TaN (WC type)", "boundary": "(30-31) twin boundary", "method": "Plane-wave PAW DFT in our DFT code, at 0 K, without vibrations or spin–orbit coupling. The cell is a periodic bicrystal of 60 atoms, with two equivalent boundaries about 13 Å apart. r²SCAN relaxed its atoms (to 0.01 eV/Å, from a shaken start in place of the program's test for saddles) and its third vector, with the other two held at r²SCAN's bulk lattice. The boundary's energy is the bicrystal's excess over the perfect crystal, on the same k-points in the plane. The work of separation is the energy to part one boundary into two faces in the same repeat, so it has no plastic work and no larger reconstruction. The faces are as the cut leaves them, and may keep part of the boundary. r²SCAN relaxed the faces on a coarser mesh, and their energy is on the bicrystal's. The values in PBEsol and RPBE are single points on r²SCAN's structures, scaled evenly to each method's own bulk volume. The bicrystal's mesh has 128 k-points, a Gaussian smearing of 0.15 eV is extrapolated to none, and the smooth cutoff's middle is 510 eV in r²SCAN, 480 eV in PBEsol and 480 eV in RPBE. The search for lower electronic states was on for these energies.", "search": "Potentials only proposed the structures. 6,795 trials, many with annealing, varied the grains' slide and the boundary's number of atoms, in repeats of up to 2 coincidence cells, at the crystal's own composition. Most ran on the learned potential NEP89, and the learned potential PET-MAD ranked the best. The first two searches, which were independent, did not end on the same energy. r²SCAN relaxed 3 candidates, and this is the lowest that ended soundly, or the simplest within 0.003 J/m² plus 0.7% of it. The cut is the weakest that the potential found among 33 flat and wavy ones.", "lab_check": "Our energies of conducting compounds' boundaries have no lab check, as we found no usable measurement.", "our_tests": "These are of samples from all our crystals. Of 62 boundaries searched again, about three times as long and from other seeds, 4 fell by 3 to 5% in energy and no other by over 1%. In 30, grains 1.7 times as thick changed the energy by 1.3% on average (at most 6.5%), and the excess volume by 0.03 Å (10% of its mean). Relaxing 13 again, with no symmetry and the program's own tolerances and test for saddles, left 12 within 0.5%, while one grain of the other transformed. On six, VASP's r²SCAN was within 3% of our DFT code's in the work of separation, and in the energy within 4%, or 0.003 J/m² for a twin of 0.02.", "doubts": ["Its work of separation is an upper bound, as a larger repeat or a further search may find a weaker cut."], "geometry": {"relation": "The upper grain is the lower one turned by 180° about the boundary's normal.", "disorientation_deg": 33, "lower_grain's_directions": {"x": "[1-210]", "y": "[10-1-6]"}, "r²SCAN_lattice_constants_A": [2.937, 2.937, 2.885], "in_series": ["twins by 180° on planes through [1-210], at 147° (twice the plane's angle to (0001))", "twins by 180° about the boundary's normal"]}, "boundary_energy_J_m2": {"r²SCAN": 2.506, "PBEsol": 2.532, "RPBE": 2.079}, "work_of_separation_J_m2": {"r²SCAN": 3.97, "PBEsol": 4.12, "RPBE": 3.13}, "agreement": "The methods agree on the sign of the boundary's energy, and span 18% of r²SCAN's value. The methods agree on the sign of the work of separation, and span 25% of r²SCAN's value.", "r²SCAN_plain_faces": {"about": "r²SCAN relaxed the perfect crystal's slab, 14 Å thick or more and in its smallest repeat, at the flat cut on this plane that the potential found weakest. Where the grains' planes differ, it's the mean of their two slabs. The work to those faces is the work of that cleaving less the boundary's energy.", "work_of_cleaving_the_perfect_crystal_J_m2": 6.25, "work_of_separation_to_those_faces_J_m2": 3.74}, "r²SCAN_form": {"about": "A bond joins unlike atoms within 2.78 Å, so any between like atoms go uncounted. An atom is disturbed if its nearest shells, of twelve or more atoms, lie, as a root mean square, over a tenth of the shortest bond from their places in either grain. A hole's radius is the distance from its middle to the nearest nucleus. Counts are for one boundary.", "excess_volume_A3_per_A2": 0.67, "repeat_in_coincidence_cells": 1, "repeat's_area_A2": 26.5, "the_boundary's_plane_is": "no mirror or glide plane", "disturbed_atoms_per_nm2": 52.9, "net_bonds_missing_per_nm2": 18.9, "bonds_cut_in_separation_per_nm2": 18.9, "shortest_distances_A": {"bicrystal": {"N–N": 2.49, "N–Ta": 2.07, "Ta–Ta": 2.87}, "bulk": {"N–N": 2.88, "N–Ta": 2.23, "Ta–Ta": 2.88}}, "roomiest_hole's_radius_A": {"bicrystal": 2.17, "bulk": 1.84}}, "r²SCAN_sites": {"about": "The 12 most disturbed of the boundary's unlike sites, and then the bulk's.", "columns": ["element", "height_over_the_boundary_A", "in_each_repeat", "bonds", "shortest_bond_A", "mean_bond_A", "voronoi_volume_A3", "bader_charge_e"], "rows": [["Ta", -0.45, 1, 4, 2.07, 2.23, 14.3, 1.33], ["N", 1.01, 1, 5, 2.13, 2.18, 12.0, -1.69], ["Ta", -0.2, 1, 6, 2.14, 2.19, 11.3, 2.08], ["Ta", 0.6, 1, 4, 2.13, 2.25, 13.8, 1.27], ["N", -1.47, 1, 5, 2.12, 2.15, 11.1, -1.65], ["N", -2.3, 1, 5, 2.07, 2.15, 11.4, -1.69], ["N", -0.43, 1, 6, 2.28, 2.31, 12.6, -1.71], ["N", 1.62, 1, 6, 2.25, 2.29, 12.0, -1.68], ["Ta", -1.83, 1, 5, 2.18, 2.25, 12.4, 1.27], ["Ta", 3.73, 1, 6, 2.19, 2.21, 11.1, 1.99], ["Ta", -3.4, 1, 6, 2.16, 2.22, 11.0, 1.78], ["N", 2.62, 1, 5, 2.13, 2.19, 12.7, -1.67], ["Ta", "bulk", null, 6, 2.23, 2.23, 10.8, 1.66], ["N", "bulk", null, 6, 2.23, 2.23, 10.8, -1.66]]}, "r²SCAN_other_forms": [{"repeat_in_coincidence_cells": 1, "boundary_energy_J_m2": 2.597, "excess_volume_A3_per_A2": 0.6}, {"repeat_in_coincidence_cells": 1, "boundary_energy_J_m2": 2.784, "excess_volume_A3_per_A2": 0.69}], "r²SCAN_structure": {"about": "The relaxed bicrystal, in Cartesian Å. One boundary lies at z = 12.87, and the other at about 0.", "cell": [[2.937, 0.0, 0.0], [-1.468, 9.02, 0.0], [0.0, 0.0, 25.731]], "atoms": ["Ta 0.73 8.58 0.60", "N 2.20 4.45 1.01", "N 2.20 1.64 1.62", "Ta 0.73 3.36 2.10", "N 0.73 7.92 2.62", "Ta 0.73 0.53 2.92", "N 0.73 5.12 3.46", "Ta -0.73 6.74 3.73", "N 0.73 2.38 4.13", "Ta 2.20 4.00 4.58", "N -0.73 8.61 4.96", "Ta 2.20 1.23 5.37", "N -0.73 5.87 5.78", "Ta 0.73 7.48 6.17", "N 2.20 3.08 6.60", "Ta 0.73 4.72 7.02", "N 2.20 0.32 7.40", "Ta 0.73 1.95 7.82", "N 0.73 6.57 8.22", "Ta -0.73 8.19 8.62", "N 0.73 3.81 9.03", "Ta -0.73 5.44 9.47", "N 0.73 1.05 9.86", "Ta 2.20 2.67 10.27", "N -0.73 7.35 10.56", "Ta 0.73 8.89 11.04", "N 2.20 4.47 11.39", "Ta -0.73 6.43 12.42", "N 2.20 1.85 12.44", "Ta 0.73 3.58 12.67", "Ta 0.73 0.44 13.46", "N -0.73 4.57 13.88", "N -0.73 7.38 14.49", "Ta 0.73 5.66 14.97", "N 0.73 1.10 15.49", "Ta 0.73 8.49 15.79", "N 0.73 3.90 16.32", "Ta 2.20 2.28 16.59", "N 0.73 6.64 17.00", "Ta -0.73 5.02 17.45", "N 2.20 0.41 17.82", "Ta -0.73 7.79 18.23", "N 2.20 3.15 18.65", "Ta 0.73 1.54 19.04", "N -0.73 5.94 19.47", "Ta 0.73 4.30 19.88", "N -0.73 8.70 20.27", "Ta 0.73 7.07 20.68", "N 0.73 2.45 21.08", "Ta 2.20 0.83 21.49", "N 0.73 5.21 21.89", "Ta 2.20 3.58 22.33", "N 0.73 7.97 22.72", "Ta -0.73 6.35 23.13", "N 2.20 1.67 23.43", "Ta 0.73 0.13 23.91", "N -0.73 4.55 24.26", "Ta 2.20 2.59 25.28", "N -0.73 7.17 25.31", "Ta 0.73 5.44 25.53"]}, "notes_on_the_results": {"doubts": ["In r²SCAN, PBEsol and RPBE the cleaved cell is spin-polarised."]}, "run_times": ["search for the boundary's low forms, on the learned potential NEP89 (in LAMMPS) and the learned potential PET-MAD, 6 runs: 765 to 1,086 s each on 16 vCPUs (AMD EPYC).", "r²SCAN relaxation of the bulk, in our DFT code (2 atoms): 33 s on 16 vCPUs (AMD EPYC).", "r²SCAN relaxation of one form of the boundary, with single points of it and of the perfect crystal, in our DFT code, 3 runs (60 atoms): 369 to 834 s each on 16 vCPUs (AMD EPYC, Intel Xeon).", "r²SCAN single points of the bicrystal and the perfect crystal, in our DFT code, 3 runs (32 to 60 atoms): 3,812 to 9,474 s each on 16 vCPUs (Intel Xeon, Intel Xeon 6975P-C).", "search for the weakest cut, on the learned potential PET-MAD (60 atoms): 43 s on 16 vCPUs (AMD EPYC).", "r²SCAN relaxation and single point of the cleaved cell, in our DFT code, 2 runs (36 to 60 atoms): 3,360 to 6,039 s each on 16 vCPUs (AMD EPYC, Intel Xeon).", "PBEsol relaxation of the bulk, in our DFT code (2 atoms): 27 s on 16 vCPUs (AMD EPYC).", "PBEsol single points of the bicrystal and the perfect crystal, in our DFT code (32 atoms): 1,033 s on 16 vCPUs (AMD EPYC).", "PBEsol single point of the cleaved cell, in our DFT code (60 atoms): 1,117 s on 16 vCPUs (Intel Xeon).", "RPBE relaxation of the bulk, in our DFT code (2 atoms): 26 s on 16 vCPUs (AMD EPYC).", "RPBE single points of the bicrystal and the perfect crystal, in our DFT code (32 atoms): 2,510 s on 16 vCPUs (Intel Xeon).", "RPBE single point of the cleaved cell, in our DFT code (60 atoms): 2,472 s on 16 vCPUs (Intel Xeon).", "search for the perfect crystal's weakest flat cut, on the learned potential PET-MAD (36 atoms): 22 s on 8 vCPUs (Intel Xeon)."]}